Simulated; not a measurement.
{"formula": "Ba3UO6", "space_group": "P2_1/c", "property": "orbital make-up of the electronic states", "method": {"name": "r²SCAN, with Löwdin's projections of the states", "program": "our DFT code", "known_error": "In our tests on 61 crystals, our DFT code and VASP agreed within 0.05 eV on a centre and 1 point on a share nine times in ten, but another choice of orbitals often changes a share by 10 to 60% of itself, and typically moves a centre by 0.1 eV, or by 0.3 for an early metal's d and 0.7 for a metal's p."}, "notes": ["Our DFT code projects the states on free atoms' orbitals, made orthogonal by Löwdin's method, and our own script averages over energy, so counts and shares are approximate.", "A shell's centre is the mean energy of the middle 80% of its filled states, over all its element's atoms, and its marks are the means around their 10% and 90% points. Its count includes its share of the bonds, so a formally empty shell has one too.", "What a shell has below the lowest energy that is counted, as in the 2s bands of N, O and F, is left out, so its count can be short.", "Energies are from the valence-band top, and states are counted down to −12 eV, or −17 for Ba 5p. A shell may have gaps between its marks, so its centre is a mean and needn't be a level. Weight in a distant band can pull a mark far out, and the centre too.", "In reality the 5f states of U are much changed by spin–orbit coupling and by correlation, which are left out, so their figures are only a rough guide.", "The shares of the highest filled and the lowest empty state are means over any states that are degenerate with them. Those within 0.3 eV can differ, since a flatter band nearby can outweigh that state.", "The rest of the states lies in shells that aren't named, such as most elements' outer s, or in no orbital, as between the atoms. Most metals' empty p shells aren't projected on, so their neighbours' counts and shares take in part of that weight.", "The empty d shell of Ba is projected on for the shares, and not for the counts.", "The d shells of Ba and U are wide enough to take in part of the neighbours' states, so their weight in the filled states can be too high.", "These states are calculated without spin–orbit coupling, which would split Ba 5p.", "The remaining notes are on the crystal's structure and ground state.", "Where empty 5f levels set the gap, that in r²SCAN can be far narrower than a hybrid functional's, and we haven't tested it against measurement.", "With spin–orbit coupling a gap in r²SCAN is usually too narrow, so it needn't be nearer the real one than the gap without."], "values": {"filled_shells": {"Ba 5p": {"electrons_per_atom": 5.9, "centre_eV": -10.71, "lower_mark_eV": -11.1, "upper_mark_eV": -9.7}, "U 6d": {"electrons_per_atom": 1.8, "centre_eV": -2.67, "lower_mark_eV": -4.5, "upper_mark_eV": -2.3}, "U 5f": {"electrons_per_atom": 2.5, "centre_eV": -1.52, "lower_mark_eV": -2.1, "upper_mark_eV": -0.4}, "O 2p": {"electrons_per_atom": 5.0, "centre_eV": -1.57, "lower_mark_eV": -2.8, "upper_mark_eV": -0.4}}, "shares_within_0.3_eV_of_the_valence_band_top_percent": {"O 2p": 81, "U 5f": 7, "Ba 5d": 3, "the rest": 9}, "shares_within_0.3_eV_of_the_conduction_band_bottom_percent": {"U 5f": 98, "Ba 5d": 1}, "shares_of_the_highest_filled_state_percent": {"O 2p": 79, "U 5f": 7, "Ba 5d": 2, "the rest": 11}, "shares_of_the_lowest_empty_state_percent": {"U 5f": 97, "Ba 5d": 2}}, "structure": {"cell": {"a": 6.321, "b": 6.501, "c": 11.03, "beta": 125.13}, "sites": [["Ba", "2a", 0, 0, 0], ["Ba", "4e", 0.2338, 0.0418, 0.746], ["U", "2d", 0.5, 0, 0.5], ["O", "4e", 0.1875, 0.1756, 0.4542], ["O", "4e", 0.2571, 0.7394, 0.4295], ["O", "4e", 0.3903, 0.0538, 0.2833]], "relaxed_in": "r²SCAN", "starting_structure": "a guess, made by putting other elements into another crystal's structure, and relaxing or resizing it with learned potentials"}, "ground_state": {"method": "r²SCAN", "program": "our DFT code", "energy_above_hull_meV_per_atom": 0, "magnetic_order": "none"}, "notes_on_the_results": {"notes": ["The highest energy at which Ba 5p holds most of the states is −10.11 eV, and the next band begins 6.90 eV above that."]}, "run_times": {"this_property": ["Our DFT code, r²SCAN single point with density of states, 2 runs (20 atoms, 48 k-points, 486-point k-mesh for the density of states): 82 to 84 s each on 16 vCPUs (Intel Xeon).", "Of these, the runs added for the analysis of the shells (methods run: r²SCAN) used 22 vCPU-minutes.", "Of these, the runs added for the analysis of the band edges (methods run: r²SCAN) used 22 vCPU-minutes.", "A calculation may also rest on runs that weren't added for it."]}}